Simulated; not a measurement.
{"formula": "NaGaP2Se6", "space_group": "P-31c", "property": "Bader charges", "method": {"name": "r²SCAN+rVV10, with Bader's analysis of the density", "program": "our DFT code", "known_error": "In our tests on over 100 crystals, our DFT code's and VASP's mean charges of an element differed by 0.01 e in the median, and by about 0.3 e at most, in perchlorates, where our DFT code's match a calculation with all the electrons."}, "notes": ["A Bader charge is not an oxidation state: in a salt it's usually smaller, and in an alloy it also counts how the atoms share the space.", "Our own script averages the atoms' charges, and gives any maximum of the density on a bond between two like atoms of a non-metal or metalloid to those atoms.", "The remaining notes are on the crystal's structure and ground state.", "The gap in r²SCAN+rVV10 is typically 20 to 30% too narrow, by our tests."], "values": {"mean_charges_e": {"Na": 0.84, "Ga": 1.09, "P": 0.38, "Se": -0.45}, "mean_basin_volumes_Å3": {"Na": 9.0, "Ga": 12.9, "P": 15.4, "Se": 31.8}}, "structure": {"cell": {"a": 6.445, "c": 13.538}, "sites": [["Na", "2c", "1/3", "2/3", 0.25], ["Ga", "2a", 0, 0, 0.25], ["P", "4f", "1/3", "2/3", 0.6674], ["Se", "12i", 0.0279, 0.3199, 0.6221]], "relaxed_in": "r²SCAN+rVV10", "starting_structure": "a guess, made by putting other elements into another crystal's structure, and relaxing or resizing it with learned potentials"}, "ground_state": {"method": "r²SCAN+rVV10", "program": "our DFT code", "energy_above_hull_meV_per_atom": 0, "magnetic_order": "none"}, "run_times": {"this_property": ["Our DFT code, r²SCAN+rVV10 single point with Bader charges (20 atoms, 108 k-points): 20 s on 16 vCPUs (Intel Xeon)."]}}